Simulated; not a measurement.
{"solid": "IrP2", "about": "A crystal that was tested as a rival to conductors in their atomic layer deposition. It may be unstable, or no solid at these temperatures. It was relaxed from a database's structure, with no shaking. No other forms were searched, so this needn't be the lowest or the usual one.", "method": "Plane-wave PAW DFT, with no Hubbard U or spin–orbit coupling. rev-vdW-DF2 made the structures, and the other functionals are single points on those. Each energy had a search for lower electronic states, and is extrapolated to no smearing. optB88-vdW is close kin to rev-vdW-DF2, so their agreement shows little, and RPBE has no dispersion, which leaves layered and molecular crystals strained or unbound. Every functional's thermal terms come from rev-vdW-DF2's harmonic phonons (by phonopy), at a fixed volume, with no electronic, magnetic or configurational entropy. Melting, sublimation and other changes of phase are ignored.", "lab_check": "This sort of solid hasn't been checked against measurements here.", "formation_in_eV_an_atom": {"from": "solid Ir and black phosphorus", "static_energy": {"rev-vdW-DF2": -0.739, "r²SCAN+rVV10": -0.828, "optB88-vdW": -0.718, "RPBE": -0.728}, "agreement_on_that": "The methods agree on the sign, and range over 0.11 eV an atom, or 15% of their mean.", "enthalpy_at_298_K": {"rev-vdW-DF2": -0.734, "r²SCAN+rVV10": -0.823, "optB88-vdW": -0.713, "RPBE": -0.723}, "free_energy_at_200_°C": {"rev-vdW-DF2": -0.7, "r²SCAN+rVV10": -0.789, "optB88-vdW": -0.68, "RPBE": -0.689}, "free_energy_at_300_°C": {"rev-vdW-DF2": -0.693, "r²SCAN+rVV10": -0.782, "optB88-vdW": -0.672, "RPBE": -0.681}, "free_energy_at_400_°C": {"rev-vdW-DF2": -0.685, "r²SCAN+rVV10": -0.774, "optB88-vdW": -0.665, "RPBE": -0.674}}, "in_rev-vdW-DF2": {"space_group": "P2_1/c (14)", "volume_in_Å³_an_atom": 15.41, "shortest_distances_in_Å": {"Ir–Ir": 2.873, "Ir–P": 2.334, "P–P": 2.237}, "structure": {"cell": {"a_Å": 5.787, "b_Å": 5.828, "c_Å": 5.891, "alpha": 90.0, "beta": 111.446, "gamma": 90.0}, "fractional_positions": "P 0.1579 0.8807 0.8708; P 0.8421 0.3807 0.6292; P 0.8421 0.1193 0.1292; P 0.1579 0.6193 0.3708; P 0.3344 0.3761 0.1887; P 0.6656 0.8761 0.3113; P 0.6656 0.6239 0.8113; P 0.3344 0.1239 0.6887; Ir 0.2718 0.4992 0.7918; Ir 0.7282 0.9992 0.7082; Ir 0.7282 0.5008 0.2082; Ir 0.2718 0.0008 0.2918"}, "phonons": {"atoms_in_the_supercell": 36, "highest_in_cm⁻¹_with_no_LO–TO_splitting": 508, "zero_point_energy_in_eV_an_atom": 0.055, "entropy_at_298_K_in_J/K_a_mole_of_formula_units": 63.0}}, "Kohn–Sham_gap_in_eV_on_the_k-mesh,_which_can_miss_the_band_edges_or_a_crossing": {"rev-vdW-DF2": 0.69, "r²SCAN+rVV10": 0.79, "optB88-vdW": 0.69, "RPBE": 0.71}, "run_times": ["rev-vdW-DF2 relaxation of a crystal (12 atoms): 28 s on 16 vCPUs (AMD EPYC).", "rev-vdW-DF2 single point, with a search for lower electronic states (12 atoms): 41 s on 16 vCPUs (AMD EPYC).", "r²SCAN+rVV10 single point, with a search for lower electronic states (12 atoms): 62 s on 16 vCPUs (AMD EPYC).", "optB88-vdW single point, with a search for lower electronic states (12 atoms): 46 s on 16 vCPUs (AMD EPYC).", "RPBE single point, with a search for lower electronic states (12 atoms): 26 s on 16 vCPUs (AMD EPYC).", "rev-vdW-DF2 forces for phonopy's finite displacements, in the DFT code (36 atoms): 240 s on 16 vCPUs (AMD EPYC)."]}